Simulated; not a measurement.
{"material": "Pnma GeS(100) on Pbcn AlTaO₄(001)", "family": "junctions of semiconductors and insulators", "design": {"substrate": "AlTaO4", "film": "GeS", "fit": 1}, "method": "One abrupt interface between two stoichiometric slabs in vacuum, at 0 K, with the film strained to the substrate. Indices are on the axes of each space group's standard setting. Each crystal was relaxed beforehand in r²SCAN+rVV10 in VASP. The learned potential PET-MAD ranked its faces and endings, and with D3 chose the arrangement, and but for magnetic metals and some other magnets set the film's thinning and inner displacements and each slab's far face, which DFT holds as they are. r²SCAN+rVV10 in our DFT code (PAW, 480 eV, dipole correction) relaxed up to 6 Å on each side of the interface, and the same atoms of each slab alone, for up to three pairs of endings. The values are those of the pair with the highest work of separation less the cost of its two cuts, which is the potential's less what the bare slabs gain in DFT. Band edges are those of the unstrained bulk crystals in HSE06, plus any spin–orbit shift from r²SCAN in VASP, lined up by the atoms' potentials in each slab's middle, and followed to the interface along any field there.", "check_against_measurements": {"summary": "The valence offsets were compared with published measurements on 103 pairs, whatever face was measured, and the conduction offsets on 40, many of them derived from measured gaps. They were 0.91 and 0.93 eV off (root mean square). Half of the valence offsets were within 0.38 eV, but 19 missed by over 1 eV, and the worst by 3.9 eV. Sorted afterwards, those with a face that is said to be made neutral by a partly filled plane, or with a warning of a field, did no better than predicting no change, and those with a gap of over 6 eV were about 1.2 eV off. The work and the dipole are unchecked. About a fifth of the library was added after this comparison: most of its magnets, ordered alloys and semimetals, every crystal of over 24 atoms, and those with Pr, Nd or a noble gas.", "properties": {"valence offset": {"bar": "missed, with a mean error in a change of 0.92 eV, against a bar of 0.35 and 1.76 for predicting no change", "least_change_taken_as_resolved": "0.95 eV"}, "conduction offset": {"bar": "missed, with a mean error in a change of 0.70 eV, against a bar of 0.35 and 1.42 for predicting no change", "least_change_taken_as_resolved": "0.95 eV"}}}, "warnings": ["Nothing tests how far the two crystals would react in time, or whether this interface could be grown. Other faces, endings or oxygen contents can give very different values."], "substrate": {"formula": "AlTaO4", "space_group": "Pbcn", "lattice_lengths_A": [4.462, 11.259, 4.749], "face": "(001)", "cells_in_the_ending": 1, "outer_planes_before_relaxing": "O₄, Al₂Ta₂ at 0.8 Å, O₄ at 1.6 Å, O₄ at 2.4 Å", "on_the_relaxed_bare_face": "each element's outermost atom lies at a depth of 0.0 Å for O, 0.9 Å for Al and 1.0 Å for Ta", "hse06_gap_eV": 4.98, "r2scan_rvv10_gap_without_spin_orbit_coupling_eV": 3.94, "spin_orbit_coupling_included": true, "bare_ionisation_energy_eV": 8.98, "bare_electron_affinity_eV": 4.0}, "film": {"formula": "GeS", "space_group": "Pnma", "lattice_lengths_A": [10.519, 3.602, 4.409], "face": "(100)", "cells_in_the_ending": 1, "outer_planes_before_relaxing": "GeS, GeS at 2.5 Å", "on_the_relaxed_bare_face": "each element's outermost atom lies at a depth of 0.0 Å for Ge and 0.3 Å for S", "note": "The lattice lengths are the unstrained crystal's, and the bare levels the strained film's.", "hse06_gap_eV": 1.69, "r2scan_rvv10_gap_without_spin_orbit_coupling_eV": 1.3, "spin_orbit_coupling_included": true, "bare_ionisation_energy_eV": 5.21, "bare_electron_affinity_eV": 3.52}, "fit": "3 cells of GeS(100) on 1 of AlTaO₄(001), with [001] along [100], in 50.2 Å² and 156 atoms; the film is strained by +4.2% and +1.2% in the plane and −1.3% along its normal", "values": {"valence_offset_eV": 3.83, "conduction_offset_eV": 0.54, "work_of_separation_J_per_m2": 0.34, "shortest_distance_across_A": 2.92, "interface_dipole_eV": 0.06, "alignment": "staggered (type II), with the lower conduction edge in AlTaO₄ and the higher valence edge in GeS"}, "standard_errors": {}, "definitions": {"valence_offset_eV": "The film's valence edge less the substrate's.", "conduction_offset_eV": "The film's conduction edge less the substrate's.", "work_of_separation_J_per_m2": "The energy to part the interface into two relaxed slabs, with the film still strained.", "shortest_distance_across_A": "The shortest distance between an atom of the substrate and one of the film.", "interface_dipole_eV": "How far joining raises the film's levels against the substrate's, from where a common vacuum level puts them."}, "search": ["the learned potential PET-MAD, with D3's dispersion, relaxed 32 placings, and has a work of separation of 0.43 J/m² for this one", "AlTaO₄ ends, before relaxing and in one cell of its face, in O₄, Al₂Ta₂ at 0.8 Å, O₄ at 1.6 Å, O₄ at 2.4 Å", "GeS ends, before relaxing and in one cell of its face, in GeS, GeS at 2.5 Å"], "other_endings": [], "bonding": "shortest distance across 2.92 Å (Ge–O, the film's atom first); contacts within 1.17 times their covalent radii and 0.7 Å of both atoms' shortest: none", "structure": {"cell_A": [[4.462, 0.0, 0.0], [0.0, 11.259, 0.0], [0.0, 0.0, 60.48]], "symbols": "O O O O Al Al Ta Ta O O O O O O O O Al Al Ta Ta O O O O O O O O Al Al Ta Ta O O O O O O O O Al Al Ta Ta O O O O O O O O Al Al Ta Ta O O O O O O O O Al Al Ta Ta O O O O O O O O Al Al Ta Ta O O O O O O O O Al Al Ta Ta O O O O Ge S S Ge Ge S S Ge Ge S S Ge Ge S S Ge Ge S S Ge Ge S S Ge Ge S S Ge Ge S S Ge Ge S S Ge Ge S S Ge Ge S S Ge Ge S S Ge Ge S S Ge Ge S S Ge Ge S S Ge", "substrate_atoms": 96, "positions_from_the_learned_potential_A": [[1.12, 0.55, 8.08], [1.11, 6.17, 8.08], [1.74, 3.4, 7.94], [0.49, 9.03, 7.94], [0.09, 10.5, 8.89], [2.15, 4.87, 8.89], [0.17, 7.49, 8.96], [2.06, 1.86, 8.96], [3.33, 9.18, 9.73], [3.37, 3.55, 9.73], [3.2, 6.27, 9.56], [3.49, 0.64, 9.56], [1.21, 4.95, 10.47], [1.02, 10.58, 10.47], [1.02, 2.08, 10.5], [1.21, 7.71, 10.5], [4.44, 0.71, 11.25], [2.25, 6.34, 11.25], [4.42, 3.76, 11.3], [2.28, 9.39, 11.3], [3.24, 7.72, 12.06], [3.46, 2.09, 12.06], [3.42, 10.65, 12.11], [3.28, 5.02, 12.11], [1.04, 0.65, 12.83], [1.19, 6.28, 12.83], [1.25, 3.51, 12.86], [0.98, 9.14, 12.86], [0.0, 10.53, 13.66], [2.23, 4.9, 13.66], [0.0, 7.52, 13.66], [2.23, 1.89, 13.66], [3.45, 9.15, 14.46], [3.24, 3.52, 14.46], [3.27, 6.27, 14.49], [3.42, 0.64, 14.49], [1.19, 4.99, 15.21], [1.04, 10.62, 15.21], [1.01, 2.11, 15.24], [1.22, 7.74, 15.24], [0.0, 0.73, 16.04], [2.23, 6.36, 16.04], [0.0, 3.74, 16.04], [2.23, 9.36, 16.04], [3.24, 7.74, 16.84], [3.45, 2.11, 16.84], [3.42, 10.62, 16.86], [3.27, 4.99, 16.86], [1.04, 0.64, 17.59], [1.19, 6.27, 17.59], [1.22, 3.52, 17.61], [1.01, 9.15, 17.61], [0.0, 10.53, 18.41], [2.23, 4.9, 18.41], [0.0, 7.52, 18.41], [2.23, 1.89, 18.41], [3.45, 9.15, 19.21], [3.24, 3.52, 19.21], [3.27, 6.27, 19.23], [3.42, 0.64, 19.23], [1.19, 4.99, 19.96], [1.04, 10.62, 19.96], [1.01, 2.11, 19.98], [1.22, 7.74, 19.98], [0.0, 0.73, 20.78], [2.23, 6.36, 20.78], [0.0, 3.74, 20.78], [2.23, 9.36, 20.78], [3.22, 7.75, 21.61], [3.48, 2.12, 21.61], [3.42, 10.61, 21.63], [3.28, 4.98, 21.63], [1.04, 0.61, 22.35], [1.19, 6.24, 22.35], [1.23, 3.53, 22.41], [1.0, 9.16, 22.41], [0.01, 10.55, 23.19], [2.22, 4.92, 23.19], [0.05, 7.51, 23.13], [2.18, 1.88, 23.14], [3.43, 9.18, 23.96], [3.26, 3.55, 23.96], [3.27, 6.3, 23.98], [3.43, 0.68, 23.99], [1.27, 4.99, 24.89], [0.96, 10.62, 24.88], [1.13, 2.09, 24.75], [1.1, 7.72, 24.74], [4.38, 0.76, 25.55], [2.31, 6.39, 25.54], [4.32, 3.77, 25.49], [2.38, 9.4, 25.48], [2.75, 7.85, 26.51], [3.96, 2.22, 26.53], [3.33, 10.71, 26.37], [3.36, 5.09, 26.37], [0.31, 4.04, 52.54], [1.89, 2.17, 52.24], [4.14, 4.04, 50.24], [2.57, 2.17, 49.94], [1.48, 4.03, 47.3], [4.38, 2.16, 47.0], [2.14, 4.04, 44.97], [3.72, 2.16, 44.67], [0.42, 4.07, 42.11], [1.99, 2.19, 41.81], [4.21, 4.07, 39.78], [2.64, 2.2, 39.48], [1.48, 4.03, 36.93], [4.38, 2.16, 36.62], [2.14, 4.04, 34.6], [3.72, 2.16, 34.29], [0.37, 4.03, 31.64], [1.95, 2.17, 31.35], [4.19, 4.06, 29.33], [2.64, 2.17, 28.96], [0.31, 7.79, 52.54], [1.89, 5.92, 52.24], [4.14, 7.8, 50.24], [2.57, 5.92, 49.94], [1.48, 7.78, 47.3], [4.38, 5.91, 47.0], [2.14, 7.79, 44.97], [3.72, 5.91, 44.67], [0.42, 7.83, 42.11], [1.99, 5.95, 41.81], [4.21, 7.82, 39.78], [2.64, 5.95, 39.48], [1.48, 7.78, 36.93], [4.38, 5.91, 36.62], [2.14, 7.79, 34.6], [3.72, 5.91, 34.29], [0.36, 7.8, 31.66], [1.94, 5.92, 31.4], [4.18, 7.81, 29.36], [2.58, 5.93, 29.06], [0.31, 0.29, 52.54], [1.89, 9.67, 52.24], [4.14, 0.29, 50.24], [2.57, 9.67, 49.94], [1.48, 0.28, 47.3], [4.38, 9.67, 47.0], [2.14, 0.28, 44.97], [3.72, 9.66, 44.67], [0.42, 0.32, 42.11], [1.99, 9.7, 41.81], [4.21, 0.31, 39.78], [2.64, 9.7, 39.48], [1.48, 0.28, 36.93], [4.38, 9.67, 36.62], [2.14, 0.28, 34.6], [3.72, 9.66, 34.29], [0.37, 0.33, 31.65], [1.94, 9.68, 31.41], [4.18, 0.28, 29.34], [2.57, 9.68, 29.09]], "relaxed_positions_A": [[1.12, 0.55, 8.08], [1.11, 6.17, 8.08], [1.74, 3.4, 7.94], [0.49, 9.03, 7.94], [0.09, 10.5, 8.89], [2.15, 4.87, 8.89], [0.17, 7.49, 8.96], [2.06, 1.86, 8.96], [3.33, 9.18, 9.73], [3.37, 3.55, 9.73], [3.2, 6.27, 9.56], [3.49, 0.64, 9.56], [1.21, 4.95, 10.47], [1.02, 10.58, 10.47], [1.02, 2.08, 10.5], [1.21, 7.71, 10.5], [4.44, 0.71, 11.25], [2.25, 6.34, 11.25], [4.42, 3.76, 11.3], [2.28, 9.39, 11.3], [3.24, 7.72, 12.06], [3.46, 2.09, 12.06], [3.42, 10.65, 12.11], [3.28, 5.02, 12.11], [1.04, 0.65, 12.83], [1.19, 6.28, 12.83], [1.25, 3.51, 12.86], [0.98, 9.14, 12.86], [0.0, 10.53, 13.66], [2.23, 4.9, 13.66], [0.0, 7.52, 13.66], [2.23, 1.89, 13.66], [3.45, 9.15, 14.46], [3.24, 3.52, 14.46], [3.27, 6.27, 14.49], [3.42, 0.64, 14.49], [1.19, 4.99, 15.21], [1.04, 10.62, 15.21], [1.01, 2.11, 15.24], [1.22, 7.74, 15.24], [0.0, 0.73, 16.04], [2.23, 6.36, 16.04], [0.0, 3.74, 16.04], [2.23, 9.36, 16.04], [3.24, 7.74, 16.84], [3.45, 2.11, 16.84], [3.42, 10.62, 16.86], [3.27, 4.99, 16.86], [1.04, 0.64, 17.59], [1.19, 6.27, 17.59], [1.22, 3.52, 17.61], [1.01, 9.15, 17.61], [0.0, 10.53, 18.41], [2.23, 4.9, 18.41], [0.0, 7.52, 18.41], [2.23, 1.89, 18.41], [3.45, 9.15, 19.21], [3.24, 3.52, 19.21], [3.27, 6.27, 19.23], [3.42, 0.64, 19.23], [1.19, 4.99, 19.96], [1.04, 10.62, 19.96], [1.01, 2.11, 19.98], [1.22, 7.74, 19.98], [0.0, 0.73, 20.78], [2.23, 6.36, 20.78], [0.0, 3.74, 20.78], [2.23, 9.36, 20.78], [3.22, 7.75, 21.58], [3.48, 2.12, 21.58], [3.42, 10.61, 21.62], [3.27, 4.98, 21.62], [1.05, 0.61, 22.33], [1.18, 6.24, 22.33], [1.23, 3.53, 22.38], [1.01, 9.16, 22.38], [0.03, 10.54, 23.19], [2.21, 4.91, 23.19], [0.04, 7.5, 23.15], [2.19, 1.87, 23.14], [3.43, 9.18, 23.94], [3.27, 3.55, 23.94], [3.25, 6.3, 23.96], [3.46, 0.68, 23.97], [1.26, 4.98, 24.85], [0.99, 10.62, 24.85], [1.15, 2.09, 24.73], [1.09, 7.71, 24.73], [4.41, 0.75, 25.54], [2.3, 6.38, 25.54], [4.31, 3.76, 25.49], [2.4, 9.4, 25.5], [2.78, 7.83, 26.46], [3.95, 2.21, 26.49], [3.38, 10.71, 26.34], [3.34, 5.08, 26.33], [0.19, 4.06, 52.5], [1.77, 2.19, 52.2], [4.02, 4.07, 50.2], [2.45, 2.19, 49.9], [1.37, 4.06, 47.27], [4.26, 2.18, 46.96], [2.03, 4.06, 44.94], [3.6, 2.18, 44.63], [0.3, 4.1, 42.07], [1.87, 2.22, 41.77], [4.09, 4.09, 39.75], [2.52, 2.22, 39.44], [1.37, 4.06, 36.89], [4.26, 2.18, 36.59], [2.03, 4.06, 34.56], [3.6, 2.18, 34.26], [0.28, 4.05, 31.67], [1.85, 2.18, 31.36], [4.08, 4.07, 29.35], [2.51, 2.18, 29.03], [0.19, 7.82, 52.5], [1.77, 5.94, 52.2], [4.02, 7.82, 50.2], [2.45, 5.95, 49.9], [1.37, 7.81, 47.27], [4.26, 5.94, 46.96], [2.03, 7.81, 44.94], [3.6, 5.93, 44.63], [0.3, 7.85, 42.07], [1.87, 5.97, 41.77], [4.09, 7.85, 39.75], [2.52, 5.97, 39.44], [1.37, 7.81, 36.89], [4.26, 5.94, 36.59], [2.03, 7.81, 34.56], [3.6, 5.93, 34.26], [0.27, 7.81, 31.68], [1.85, 5.93, 31.4], [4.07, 7.82, 29.36], [2.49, 5.94, 29.09], [0.19, 0.31, 52.5], [1.77, 9.7, 52.2], [4.02, 0.31, 50.2], [2.45, 9.7, 49.9], [1.37, 0.3, 47.27], [4.26, 9.69, 46.96], [2.03, 0.31, 44.94], [3.6, 9.69, 44.63], [0.3, 0.34, 42.07], [1.87, 9.72, 41.77], [4.09, 0.34, 39.75], [2.52, 9.73, 39.44], [1.37, 0.3, 36.89], [4.26, 9.69, 36.59], [2.03, 0.31, 34.56], [3.6, 9.69, 34.26], [0.28, 0.32, 31.67], [1.85, 9.69, 31.39], [4.07, 0.3, 29.35], [2.5, 9.69, 29.1]], "largest_force_eV_per_A": 0.046}, "run_times": ["structure search with the learned potential PET-MAD and D3 (156 atoms): 317 s on 16 vCPUs (AMD EPYC).", "r²SCAN+rVV10 potentials and edges of a bulk crystal in our DFT code, 2 runs (8 to 24 atoms): 6 to 7 s each on 16 vCPUs (AMD EPYC, Intel Xeon).", "HSE06 band edges of a bulk crystal in our DFT code (24 atoms): 12 s on 60 vCPUs (AMD EPYC).", "HSE06 band edges of a bulk crystal in our DFT code (8 atoms): 6 s on 16 vCPUs (AMD EPYC).", "r²SCAN+rVV10 relaxation of a slab in our DFT code, 3 runs (60 to 156 atoms): 41 to 465 s each on 16 vCPUs (AMD EPYC).", "r²SCAN+rVV10 single point of a slab in our DFT code, 3 runs (60 to 156 atoms): 24 to 121 s each on 16 vCPUs (AMD EPYC)."]}